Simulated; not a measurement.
{"subject": "Segregation of Mg to the Σ3 (112)[1-10] symmetric tilt boundary of Mo (bcc)", "series": ["Guests at the Σ3 (112)[1-10] symmetric tilt boundary of Mo (bcc), in which the guest changes", "Mg at the grain boundaries of Mo (bcc), in which the boundary changes", "Mg at the Σ3 (112)[1-10] symmetric tilt boundary of bcc metals, in which the host changes"], "method": "Plane-wave PAW r²SCAN, at a cutoff of 450 eV, with no spin–orbit coupling, zero-point energy or entropy. The periodic cell has 120 sites and one guest for every 0.73 nm² of the boundary, 8.9 Å from its images. Its size is fixed, and its second boundary, whose atoms are held, is 12.9 Å away. The learned potential PET-MAD proposed forms at the boundary from 18 starts. r²SCAN relaxed 3 of those forms, mostly the likeliest to be lowest. The perfect crystal, in a cell of 128 sites, was searched likewise. The starts had the guest both on sites and in holes, and an atom that it replaces goes to the perfect crystal. A guest beside a vacancy wasn't tried, and a large one may lie lower there. Relaxations ran to 0.015 eV/Å, looser than the program's default, on 6 k-points with a Gaussian smearing of 0.25 eV. Each energy is a single point on 30 k-points, at a smearing of 0.15 eV, with a search for lower electronic states, extrapolated to no smearing. In those the program solves a few k-points and interpolates to the rest, which isn't its default, and the search's trials take a coarser mesh. The other cells' meshes are about as dense. The other methods are such single points on r²SCAN's lowest structures, scaled to their own volume of Mo: PBEsol (300 eV, lengths × 0.9932) and RPBE (300 eV, lengths × 1.008). Neighbours are an element's atoms up to 1.25 times as far as its nearest. A segregation energy is a form's energy less that of the guest's lowest form in the perfect crystal, so a negative one means that the boundary binds it. Whether the guest would dissolve or precipitate isn't tested.", "known_errors": "In our tests on 14 cases in metals, twice the area moved the lowest segregation energy by 0.04 eV on average (6% of the mean size, and at most 0.20 eV), and the change in the work of separation by 0.05 eV on average (5% of the mean size, and at most 0.39 eV). Harder searches on other potentials found a form over 0.05 eV lower, in the bulk or at the boundary, in none of 40 random cases, and on the faces in 1 of 40.", "lab_check": "This sort missed its lab check, of segregation energies in metals. Differences between guests' enthalpies in one metal were off by 0.43 eV, or 139% of their measured size. The median of three of our higher-energy boundaries stood for a polycrystal. Ours is the lowest site's energy at 0 K, while a measurement is made hot, and averages over many sites.", "clean_boundary": {"method": "r²SCAN", "crystal": "bcc", "sigma": 3, "disorientation_deg": 60.0, "energy_J_m2": 0.627, "excess_volume_A": 0.07, "work_of_separation_J_m2": 5.64, "roomiest_hole_radius_A": 1.95, "roomiest_hole_radius_in_the_bulk_A": 1.76, "repeat_in_coincidence_cells": 1, "found_by": "A search of 3,682 trials on interatomic potentials, ranked by the learned PET-MAD, varied the grains' slide, the boundary's number of atoms and its repeat, at the crystal's composition. r²SCAN relaxed the lowest candidates, and this is the lowest of those that ended soundly, or the simplest that ties with it."}, "in_the_perfect_crystal": [{"form": "in place of Mo", "r²SCAN": {"site_without_the_guest": {"neighbours": "14 Mo at a mean 2.91 Å", "Voronoi_volume_A3": 15.6}, "guest_to_neighbours_A": {"Mo": [2.78, 2.78, 2.78, 2.78, 2.78, 2.78, 2.78, 2.78, 3.12, 3.12, 3.12, 3.12, 3.12, 3.12]}, "guest_Voronoi_volume_A3": 16.1, "largest_move_of_the_host_A": 0.05, "guest_Bader_charge_e": 1.56}}], "at_the_boundary": [{"form": "in place of Mo, 1.4 Å from the plane", "such_places_per_nm2": 16.45, "r²SCAN": {"site_without_the_guest": {"neighbours": "13 Mo at a mean 2.89 Å", "Voronoi_volume_A3": 15.9}, "guest_to_neighbours_A": {"Mo": [2.72, 2.75, 2.75, 2.77, 2.77, 2.81, 2.85, 2.85, 3.07, 3.11, 3.11, 3.14, 3.14]}, "guest_Voronoi_volume_A3": 16.4, "largest_move_of_the_host_A": 0.11, "guest_Bader_charge_e": 1.55, "segregation_energy_eV": -0.02}}, {"form": "in place of Mo, on the plane (the roomiest site)", "such_places_per_nm2": 8.22, "r²SCAN": {"site_without_the_guest": {"neighbours": "14 Mo at a mean 2.94 Å", "Voronoi_volume_A3": 16.2}, "guest_to_neighbours_A": {"Mo": [2.77, 2.78, 2.78, 2.82, 2.82, 2.82, 2.82, 2.83, 3.12, 3.12, 3.12, 3.12, 3.2, 3.2]}, "guest_Voronoi_volume_A3": 16.7, "largest_move_of_the_host_A": 0.1, "guest_Bader_charge_e": 1.56, "segregation_energy_eV": 0.01}}, {"form": "in place of Mo, 2.6 Å from the plane (the tightest site)", "such_places_per_nm2": 16.45, "r²SCAN": {"site_without_the_guest": {"neighbours": "14 Mo at a mean 2.91 Å", "Voronoi_volume_A3": 15.6}, "guest_to_neighbours_A": {"Mo": [2.76, 2.77, 2.77, 2.78, 2.78, 2.79, 2.79, 2.8, 3.1, 3.11, 3.11, 3.11, 3.14, 3.15]}, "guest_Voronoi_volume_A3": 16.2, "largest_move_of_the_host_A": 0.08, "guest_Bader_charge_e": 1.56, "segregation_energy_eV": 0.13}}], "lowest_form": {"segregation_energy_eV": {"r²SCAN": -0.02, "PBEsol": 0.02, "RPBE": 0.0}, "agreement": "In r²SCAN, PBEsol and RPBE the value is within 0.05 eV of zero."}, "cohesion": {"method": "The cell is parted at the weakest cut that was found for the clean boundary (others may be as weak) by 13 Å of vacuum, with a dipole correction, and relaxed. The change in the work of separation is the guest's energy on the faces less that in its lowest form at the boundary (Rice and Wang's measure), so a positive one strengthens it and a negative one embrittles it. This is ideal brittle parting, with no plasticity, and it matters only as far as the guest gathers there. r²SCAN relaxed 2 of the potential's forms on the faces.", "lab_check": "This sort passed its lab check, of the sign of a guest's effect on cohesion in metals. Most of those measurements are loose, and the size of the change is unchecked.", "with_the_guest_in_its_lowest_form_on_or_just_under_either_face": {"form": "added, 1.6 Å beyond the outermost plane of a face", "r²SCAN": {"guest_to_neighbours_A": {"Mo": [2.8, 2.9, 2.9, 3.2, 3.21, 3.21]}, "largest_move_of_the_host_A": 0.05, "guest_Bader_charge_e": 1.15, "change_in_work_function_eV": -0.19, "segregation_energy_eV": -1.58}, "change_in_work_of_separation_eV_per_guest": {"r²SCAN": -1.56, "PBEsol": -1.69, "RPBE": -1.45}, "at_this_coverage": {"r²SCAN": {"J_m2": -0.34, "percent_of_the_clean_work": -6.1}}, "agreement": "The methods agree on the sign. In r²SCAN, PBEsol and RPBE it lowers the work of separation of the boundary. They span 0.24 eV, or 14% of the largest."}, "with_the_guest_left_where_that_cut_finds_it": {"form": "in place of Mo, 0.4 Å beyond the outermost plane of a face", "r²SCAN": {"site_without_the_guest": {"neighbours": "8 Mo at a mean 2.80 Å"}, "guest_off_that_site_A": 0.38, "guest_to_neighbours_A": {"Mo": [2.88, 2.89, 2.91, 2.91, 2.92, 3.14, 3.14, 3.32]}, "largest_move_of_the_host_A": 0.16, "guest_Bader_charge_e": 1.33, "change_in_work_function_eV": -0.07, "segregation_energy_eV": -1.44}, "change_in_work_of_separation_eV_per_guest": {"r²SCAN": -1.41, "PBEsol": -1.53, "RPBE": -1.31}, "at_this_coverage": {"r²SCAN": {"J_m2": -0.31, "percent_of_the_clean_work": -5.5}}, "agreement": "The methods agree on the sign. In r²SCAN, PBEsol and RPBE it lowers the work of this parting, which isn't the easiest. They span 0.22 eV, or 14% of the largest."}}, "structure": {"about": "The lowest form at the boundary, relaxed in r²SCAN, in Å, from the guest outwards. The boundary is normal to z.", "cell": [[8.912, 0.0, 0.0], [4.456, 8.186, 0.0], [0.0, 0.0, 25.87]], "atoms": "Mg 0.00 0.00 0.00; Mo 0.00 -0.12 2.71; Mo -2.27 0.87 -1.28; Mo 2.27 0.87 -1.28; Mo 0.00 -0.97 -2.59; Mo 0.00 2.77 -0.01; Mo 0.00 -2.81 0.00; Mo 2.27 -1.03 1.38; Mo -2.27 -1.02 1.38; Mo 0.00 1.75 -2.52; Mo 2.21 1.72 1.34; Mo -2.22 1.72 1.33; Mo 2.20 -1.86 -1.24; Mo -2.20 -1.86 -1.24; Mo 0.00 2.62 2.70; Mo 0.00 -2.83 2.72; Mo 2.23 3.59 -1.27; Mo -2.23 3.59 -1.27; Mo -2.23 -0.05 -3.83; Mo 2.24 -0.05 -3.83; Mo -4.46 -0.04 -0.03; Mo 0.00 -3.69 -2.55; Mo 2.23 -3.73 1.37; Mo -2.23 -3.73 1.37; Mo 2.23 0.80 3.97; Mo -2.23 0.80 3.97; Mo 2.23 -1.93 3.97; Mo -2.24 -1.93 3.97; Mo -2.21 2.69 -3.84; Mo 2.22 2.69 -3.84; Mo 0.00 0.86 -5.13; Mo -4.46 -0.11 2.70; Mo 4.45 2.71 0.00; Mo -4.45 -0.97 -2.55; Mo -2.23 -2.78 -3.83; Mo 2.24 -2.78 -3.83; Mo -4.46 -2.76 -0.01; Mo 0.00 -1.00 5.24; Mo 4.46 1.78 -2.55; Mo 0.00 -1.87 -5.12; Mo 0.00 1.73 5.24; Mo -2.23 3.53 3.96; Mo 2.23 3.53 3.97; Mo 4.45 2.61 2.70; Mo -4.46 -2.84 2.71; Mo 0.00 3.57 -5.11; Mo -4.45 -3.66 -2.55; Mo 0.00 -3.73 5.25; Mo 4.46 0.85 -5.12; Mo -2.23 -0.97 -6.41; Mo 2.23 -0.97 -6.41; Mo -2.23 -0.09 6.53; Mo 2.23 -0.09 6.53; Mo -4.45 -1.00 5.25; Mo -2.22 1.76 -6.41; Mo 2.23 1.76 -6.41; Mo -4.45 -1.88 -5.12; Mo 4.46 1.72 5.24; Mo -2.23 2.64 6.53; Mo 2.23 2.64 6.53; Mo -2.22 -2.82 6.53; Mo 2.23 -2.82 6.53; Mo 4.46 3.58 -5.12; Mo 0.00 -0.07 -7.69; Mo -2.22 -3.70 -6.41; Mo 2.23 -3.70 -6.41; Mo -4.45 -3.73 5.25; Mo 0.00 0.82 7.82; Mo 0.00 -1.91 7.82; Mo 0.00 2.66 -7.69; Mo 0.00 -2.80 -7.69; Mo 0.00 3.55 7.82; Mo -4.45 -0.07 -7.69; Mo 4.46 0.82 7.82; Mo -4.45 -1.91 7.82; Mo 4.46 2.66 -7.69; Mo -2.22 0.85 -8.98; Mo 2.23 0.85 -8.98; Mo -4.45 -2.80 -7.69; Mo -2.22 -1.00 9.11; Mo 2.23 -1.00 9.11; Mo -2.22 -1.88 -8.98; Mo 2.23 -1.88 -8.98; Mo -2.23 1.73 9.11; Mo 2.23 1.73 9.11; Mo 4.46 3.55 7.81; Mo -2.22 3.58 -8.98; Mo 2.23 3.58 -8.98; Mo -2.23 -3.73 9.11; Mo 2.23 -3.73 9.11; Mo 0.01 -0.99 -10.23; Mo 0.01 1.74 -10.23; Mo 0.00 -0.09 10.39; Mo 0.00 2.64 10.39; Mo 0.00 -2.82 10.38; Mo 0.01 -3.71 -10.23; Mo -4.45 -0.99 -10.23; Mo 4.46 1.74 -10.23; Mo -4.45 -0.09 10.39; Mo 4.46 2.64 10.39; Mo -4.45 -2.82 10.39; Mo -4.45 -3.71 -10.23; Mo -2.22 -0.06 -11.59; Mo 2.23 -0.06 -11.59; Mo -2.22 0.84 11.67; Mo 2.23 0.84 11.67; Mo -2.22 -1.89 11.67; Mo 2.23 -1.89 11.67; Mo -2.22 2.67 -11.59; Mo 2.24 2.67 -11.59; Mo -2.22 -2.79 -11.59; Mo 2.23 -2.79 -11.59; Mo -2.22 3.57 11.67; Mo 2.23 3.57 11.67; Mo 0.01 -0.99 12.92; Mo 0.01 1.74 12.92; Mo 0.01 -3.71 12.92; Mo -4.45 -0.99 12.92; Mo 4.46 1.74 12.92; Mo -4.45 -3.71 12.92"}, "run_times": ["relaxations with the learned potential PET-MAD, which propose the guest's sites, 3 runs (120 to 128 atoms): 76 to 144 s each on 16 vCPUs (AMD EPYC, Intel Xeon).", "r²SCAN relaxation, 9 runs (120 to 129 atoms): 177 to 713 s each on 8 vCPUs (AMD EPYC, Intel Xeon).", "r²SCAN single point, with a search for lower electronic states, in the DFT code, 2 runs (120 to 128 atoms): 340 to 486 s each on 16 vCPUs (AMD EPYC).", "r²SCAN single point, with a search for lower electronic states, in the DFT code (128 atoms): 39 s on one H100.", "PBEsol stresses of the perfect crystal, for its lattice, in the DFT code (1 atoms): 5 s on 16 vCPUs (AMD EPYC).", "PBEsol single point, with a search for lower electronic states, in the DFT code (128 atoms): 26 s on one H100.", "PBEsol single point, with a search for lower electronic states, in the DFT code, 2 runs (120 to 128 atoms): 144 to 208 s each on 16 vCPUs (AMD EPYC).", "RPBE stresses of the perfect crystal, for its lattice, in the DFT code (1 atoms): 4 s on 16 vCPUs (AMD EPYC).", "RPBE single point, with a search for lower electronic states, in the DFT code, 4 runs (120 to 128 atoms): 24 to 30 s each on one H200.", "RPBE single point, with a search for lower electronic states, in the DFT code, 2 runs (120 to 128 atoms): 100 to 302 s each on 16 vCPUs (AMD EPYC).", "r²SCAN single point, with a search for lower electronic states, in the DFT code, 6 runs (120 to 121 atoms): 42 to 76 s each on one H200.", "PBEsol single point, with a search for lower electronic states, in the DFT code, 4 runs (120 to 121 atoms): 24 to 33 s each on one H200.", "r²SCAN relaxation, in which at least one calculation stopped for want of memory, 4 runs: 344 to 875 s each on 8 vCPUs (AMD EPYC).", "r²SCAN relaxation (120 atoms): 177 s on 16 vCPUs (AMD EPYC).", "r²SCAN relaxation, 3 runs (120 to 121 atoms): 14 to 19 s each on one H200.", "RPBE single point, with a search for lower electronic states, in the DFT code (121 atoms): 32 s on one H100."]}